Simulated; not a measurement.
{"property": "local vibrational modes of a defect", "host": "wurtzite AlN", "formula": "AlN", "defect": "B on a site of Al paired with a vacancy of N", "symbol": "B_Al–v_N", "charge": "-1", "space_group_of_the_host": "P6_3mc", "series": ["Local modes of B on a site of Al paired with another defect, in wurtzite AlN", "Local modes of B_Al–v_N in wurtzite AlN, by charge", "Local modes of B_Al–v_N(-1) across hosts"], "method": "Every value is calculated by DFT, and not measured, in the plane-wave PAW program VASP 6.6.1, and is in the meta-GGA r²SCAN unless it's under another method's name. The cell has 72 sites, on the lattice of r²SCAN in our DFT code, with one mean-value k-point, a cutoff of 500 eV and the PAW files Al, B_GW and N_GW_new. Its charge has a uniform background, and its forces no correction for that. Each run began with a rough one in PBEsol, from neutral atoms, whose mismatch in charge can set off a BRMIX warning there. The form and spin that it starts from were the lowest at this charge in HSE06, in a search of many sites, shapes and spins in our DFT code, on an earlier build, in which this charge is stable for some Fermi levels. That leaves out states whose carrier spreads into the host's bands. Such a search misses a lower form in about 4% of cases. r²SCAN relaxed that start, and moved the light atom (B#1) by ±0.02 Å along three axes. The other force constants began as the perfect supercell's in r²SCAN, with guessed springs for new bonds. Those that a local mode needs were then calculated, by further moves along it, until at least 95% of it lay along calculated moves. That analysis is by our own code. To compare methods, the screened hybrid HSE06 and the GGAs PBEsol and RPBE were each set to relax the defect in that cell, and to move it there along the highest of those modes, up to three (only the highest of a degenerate set), allowing for a small change in their shape. All keep that one lattice. Each method's own would change its values. There is no dispersion term, spin–orbit coupling, temperature or zero-point expansion of the lattice.", "lab_check": "For modes of heavier atoms, r²SCAN passed a check against 45 measured lines in semiconductors, with none in an oxide. It found no mode for one. Its harmonic values of the rest were 2.0% off on average and 9% at worst, and its changes between defects in one host were 8% off, with the right sign in 269 of the 270 that were over 3%. HSE06 was about 2% off, and PBEsol and RPBE 3 to 4% too low. Over both H and heavier atoms, 45 isotope shifts were 4.6% off. Most of the measured lines were read in abstracts, reviews and tables, and no mode in a gap of the host's bands was among them.", "known_error": "In 95 defects in oxides, nitrides and other crystals with wide gaps, a cell of about twice this size changed local modes by 0.5% on average and 2.6% at most, but for one that relaxed otherwise. A 2×2×2 k-mesh changed those of about 120 defects by 0.2% on average and 3% at most. Harder PAW files at 950 eV changed 115 defects' modes by 0.5% on average and 7% at most. Moving every atom changed three defects' by at most 0.2%. A mode near a band's edge can count as local in one cell and not in another, and one can be missed if it's weakly localised, above all in a gap, or if it lies mostly on a displaced neighbour. Under 1,000 cm⁻¹ HSE06's values, which come from its forces, are now and then rough. ", "definitions": "A local mode here lies outside the perfect crystal's phonon bands (over 1% above their top, or in a gap and 2.5% clear of them), and has at least 30% of its kinetic energy on the light atoms and their neighbours. The defect's other atoms may have modes of their own, which are given apart, and only where they were calculated and lie over 2% above the bands. The point group is that of the atoms within about 3 Å of the defect, to 0.05 Å. Modes that it makes degenerate are given as one, at their mean, since the cell's shape and its k-points can split them, and can lower the point group too. Wavenumbers are harmonic unless they're called anharmonic, and are for each element's commonest isotope. Whether a mode shows in infrared absorption or Raman scattering isn't calculated. A light atom's force constants and own wavenumbers are with every other atom held, along its three principal axes, and aren't lines of a spectrum. Its quartiles are those of the wavenumbers among which its kinetic energy along that axis is shared once all atoms move. Inside the host's bands these are rough, since they rest mostly on the perfect crystal's force constants, and are no sharp lines. A small v is a vacancy.", "structure_in_r²SCAN": {"shape": "One B lies 0.90 Å from a 4-fold site of Al, with 2 N at 1.54 Å and 2 Al at 2.31 to 2.38 Å. A 4-fold site of N is empty, 2.01 Å from the B.", "point_group": "C1", "atoms_Å": {"B#1": "0.000 0.000 0.000", "N#2": "0.581 1.150 -0.850", "N#3": "0.561 -0.429 1.374", "Al#4": "-2.234 -0.481 -0.359", "Al#5": "-1.018 2.118 -0.374"}, "largest_force_left_eV/Å": 0.007}, "electrons_in_r²SCAN": {"net_spin_μB": 0, "least_gap_within_one_spin_at_the_k_point_eV": 2.29, "energies_of_other_net_spins_above_it_unrelaxed_eV": {"2 μB": 1.51}}, "top_of_the_host's_phonon_bands_in_r²SCAN": "898 cm⁻¹, from the force constants of a perfect cell of 160 sites. Those lack the long-range field of the longest longitudinal optical waves, which may lie higher, or in a gap. Without that field a gap among the optical bands can also close, and a mode in it then isn't listed.", "local_modes": [{"r²SCAN_wavenumber_cm⁻¹": 596, "degeneracy": 1, "lies": "in the gap between the host's phonon bands, from 577 to 623 cm⁻¹", "motion": "It's mostly a motion of other atoms, with under a tenth of its kinetic energy on B#1.", "shares_of_its_kinetic_energy": {"N#2": 0.32, "B#1": 0.1, "N#3": 0.07, "Al#5": 0.06, "Al#4": 0.02}, "moves_for_a_longest_of_1": {"B#1": "-0.16 -0.60 -0.06", "N#2": "-0.67 0.60 0.44", "N#3": "0.09 -0.27 -0.37", "Al#4": "0.07 0.16 -0.10", "Al#5": "0.14 -0.23 -0.18"}, "changes_of_bonds_with_those_moves": {"B#1–N#2": 0.42, "B#1–N#3": -0.28, "B#1–Al#4": -0.37, "B#1–Al#5": 0.23}, "isotopes_in_r²SCAN": [{"change": "¹⁰B in place of ¹¹B at B#1", "wavenumber_cm⁻¹": 599, "shift_cm⁻¹": 3.0}, {"change": "¹⁵N in place of ¹⁴N at N#2", "no_value": "It then mixes with other modes, or no longer counts as local."}], "by_method_cm⁻¹": {"r²SCAN": 596, "HSE06": 595, "PBEsol": 585, "RPBE": 590}, "methods'_range_as_%_of_their_mean": 1.9}], "light_atoms_in_r²SCAN": [{"atom": "B#1", "neighbours_Å": {"N#2": 1.543, "N#3": 1.545, "Al#4": 2.313, "Al#5": 2.38}, "principal_axes": [{"axis": "-0.41 0.34 -0.85", "force_constant_eV/Å²": 20.1, "own_wavenumber_cm⁻¹": 705, "quartiles_cm⁻¹": [470, 740, 890]}, {"axis": "0.76 0.64 -0.11", "force_constant_eV/Å²": 19.5, "own_wavenumber_cm⁻¹": 693, "quartiles_cm⁻¹": [520, 610, 890]}, {"axis": "0.51 -0.69 -0.52", "force_constant_eV/Å²": 10.9, "own_wavenumber_cm⁻¹": 518, "quartiles_cm⁻¹": [490, 510, 570]}]}], "bonds_by_method_Å": {"mean from B#1 to N#2 and N#3": {"r²SCAN": 1.544, "HSE06": 1.535, "PBEsol": 1.535, "RPBE": 1.542}}, "host_crystal": {"primitive_cell_Å": ["3.1071 0.0000 0.0000", "-1.5536 2.6908 0.0000", "0.0000 0.0000 4.9789"], "supercell_matrices": {"72 sites": [[-3, -1, -1], [3, 1, -1], [0, -3, 1]]}}, "run_times": ["r²SCAN relaxation, force constants and local modes, in VASP, in the small cell (71 atoms): 1,677 s on 16 vCPUs (AMD EPYC).", "HSE06 relaxation and displacements, in VASP, in the small cell (71 atoms): 657 s on 16 vCPUs (Intel Xeon).", "PBEsol relaxation and displacements, in VASP, in the small cell (71 atoms): 104 s on 16 vCPUs (Intel Xeon).", "RPBE relaxation and displacements, in VASP, in the small cell (71 atoms): 231 s on 16 vCPUs (Intel Xeon).", "r²SCAN single point at another spin, in VASP, in the small cell (71 atoms): 87 s on 16 vCPUs (AMD EPYC)."]}